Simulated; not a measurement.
{"series": "Local modes of Si_Hf–Ti_Hf(0) across hosts", "what_changes": "the host", "about": "These values are gathered from the members' own records, and the series may have further members that aren't given here. A pair of members is compared in the methods that have both. The methods disagree on it if two put it in opposite orders, each by more than any stated margin, and it's otherwise too close to tell if one is within that margin. Signs are counted likewise. A percentage is null where the mean size is within the margin. Agreement between methods doesn't show that they're right.", "quantities": [{"quantity": "the harmonic wavenumber of the highest local vibrational mode of the defect's light atoms and their neighbours, in cm⁻¹", "methods_and_checks": ["Plane-wave PAW DFT in VASP, by finite displacements, in cells of 64 to 224 sites. Each method relaxes the defect itself, on one fixed lattice. A mode counts as local only outside the host's phonon bands, so a defect with none may still vibrate faster than one whose mode lies in a gap between them. Another method's value is for the mode that is highest in r²SCAN, though it may not be that method's own highest. It's r²SCAN's value times their ratio, which may be from a smaller cell or fewer k-points. A small v is a vacancy. For modes of heavier atoms, r²SCAN passed a check against 45 measured lines in semiconductors, with none in an oxide. It found no mode for one. Its harmonic values of the rest were 2.0% off on average and 9% at worst, and its changes between defects in one host were 8% off, with the right sign in 269 of the 270 that were over 3%. HSE06 was about 2% off, and PBEsol and RPBE 3 to 4% too low."], "members": [{"member": "monoclinic HfO₂", "note": "In r²SCAN it lies 14% above the host's phonon bands. The light atom with the largest share is Si (16%), which is nearest to O at 1.65 Å and O at 1.66 Å.", "r²SCAN": 931.0, "HSE06": 930.0, "PBEsol": 894.0, "RPBE": 905.0}, {"member": "polar orthorhombic HfO₂", "note": "In r²SCAN it lies 4% above the host's phonon bands, but so near them that the longest longitudinal optical waves, which the cell lacks, may reach it. It's mostly a motion of the atoms about the light ones.", "r²SCAN": 820.0, "HSE06": 823.0, "PBEsol": 796.0, "RPBE": 806.0}], "agreement": {"margin": 10.0, "all methods": {"on_each_member's_sign": {"agree": 2, "disagree": 0}, "on_each_pair's_order": {"agree": 1, "disagree": 0}}, "HSE06 against r²SCAN": {"on_each_member's_sign": {"agree": 2, "disagree": 0}, "on_each_pair's_order": {"agree": 1, "disagree": 0}, "mean_difference": 1.0, "mean_absolute_difference_as_percent_of_the_mean_size": 0.2, "mean_absolute_difference_in_changes_between_members_as_percent_of_their_mean_size": 3.6}, "PBEsol against r²SCAN": {"on_each_member's_sign": {"agree": 2, "disagree": 0}, "on_each_pair's_order": {"agree": 1, "disagree": 0}, "mean_difference": -30.5, "mean_absolute_difference_as_percent_of_the_mean_size": 3.5, "mean_absolute_difference_in_changes_between_members_as_percent_of_their_mean_size": 11.7}, "RPBE against r²SCAN": {"on_each_member's_sign": {"agree": 2, "disagree": 0}, "on_each_pair's_order": {"agree": 1, "disagree": 0}, "mean_difference": -20.0, "mean_absolute_difference_as_percent_of_the_mean_size": 2.3, "mean_absolute_difference_in_changes_between_members_as_percent_of_their_mean_size": 10.8}}}]}